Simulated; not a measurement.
{"material": "Ia-3 Y₂O₃(110) on Fm-3m ZrO₂(110)", "family": "junctions of semiconductors and insulators", "design": {"substrate": "ZrO2 Fm-3m", "film": "Y2O3", "fit": 1}, "method": "One abrupt interface between two stoichiometric slabs in vacuum, at 0 K, with the film strained to the substrate. Indices are on the axes of each space group's standard setting. Each crystal was relaxed beforehand in r²SCAN+rVV10 in VASP. The learned potential PET-MAD ranked its faces and endings, and with D3 chose the arrangement, and but for magnetic metals and some other magnets set the film's thinning and inner displacements and each slab's far face, which DFT holds as they are. r²SCAN+rVV10 in our DFT code (PAW, 480 eV, dipole correction) relaxed up to 6 Å on each side of the interface, and the same atoms of each slab alone, for up to three pairs of endings. The values are those of the pair with the highest work of separation less the cost of its two cuts, which is the potential's less what the bare slabs gain in DFT. Band edges are those of the unstrained bulk crystals in HSE06, plus any spin–orbit shift from r²SCAN in VASP, lined up by the atoms' potentials in each slab's middle, and followed to the interface along any field there.", "check_against_measurements": {"summary": "The valence offsets were compared with published measurements on 103 pairs, whatever face was measured, and the conduction offsets on 40, many of them derived from measured gaps. They were 0.91 and 0.93 eV off (root mean square). Half of the valence offsets were within 0.38 eV, but 19 missed by over 1 eV, and the worst by 3.9 eV. Sorted afterwards, those with a face that is said to be made neutral by a partly filled plane, or with a warning of a field, did no better than predicting no change, and those with a gap of over 6 eV were about 1.2 eV off. The work and the dipole are unchecked. About a fifth of the library was added after this comparison: most of its magnets, ordered alloys and semimetals, every crystal of over 24 atoms, and those with Pr, Nd or a noble gas.", "properties": {"valence offset": {"bar": "missed, with a mean error in a change of 0.92 eV, against a bar of 0.35 and 1.76 for predicting no change", "least_change_taken_as_resolved": "0.95 eV"}, "conduction offset": {"bar": "missed, with a mean error in a change of 0.70 eV, against a bar of 0.35 and 1.42 for predicting no change", "least_change_taken_as_resolved": "0.95 eV"}}}, "known_limit": "Our DFT code often warns that a k-mesh, which is shifted off Γ, lacks the crystal's symmetry. For 107 bulk crystals with that warning, the HSE06 gaps were within 0.1 eV of VASP's. Its effect on the slabs is untested.", "warnings": ["Only those faces of Y₂O₃ that have small cells were tried, so it may have one of lower energy.", "Nothing tests how far the two crystals would react in time, or whether this interface could be grown. Other faces, endings or oxygen contents can give very different values."], "substrate": {"formula": "ZrO2", "space_group": "Fm-3m", "lattice_lengths_A": [5.081, 5.081, 5.081], "face": "(110)", "cells_in_the_ending": 1, "outer_planes_before_relaxing": "ZrO₂, ZrO₂ at 1.8 Å", "on_the_relaxed_bare_face": "each element's outermost atom lies at a depth of 0.0 Å for O and 0.3 Å for Zr", "hse06_gap_eV": 5.0, "r2scan_rvv10_gap_without_spin_orbit_coupling_eV": 3.89, "spin_orbit_coupling_included": true, "bare_ionisation_energy_eV": 6.53, "bare_electron_affinity_eV": 1.54}, "film": {"formula": "Y2O3", "space_group": "Ia-3", "lattice_lengths_A": [10.585, 10.585, 10.585], "face": "(110)", "cells_in_the_ending": 1, "outer_planes_before_relaxing": "YO₃, Y₃O₂ at 0.4 Å, O at 0.6 Å, Y₃O₃ at 2.1 Å", "on_the_relaxed_bare_face": "each element's outermost atom lies at a depth of 0.0 Å for O and 0.1 Å for Y", "note": "The lattice lengths are the unstrained crystal's, and the bare levels the strained film's.", "hse06_gap_eV": 5.68, "r2scan_rvv10_gap_without_spin_orbit_coupling_eV": 4.61, "spin_orbit_coupling_included": true, "bare_ionisation_energy_eV": 6.05, "bare_electron_affinity_eV": 0.38}, "fit": "1 cell of Y₂O₃(110) on 4 of ZrO₂(110), with [1-11] along [1-1-1], in 73.0 Å² and 232 atoms; the film is strained by −4.0% and −4.0% in the plane and +3.8% along its normal", "values": {"valence_offset_eV": -0.57, "conduction_offset_eV": 0.12, "work_of_separation_J_per_m2": 3.21, "shortest_distance_across_A": 2.1, "interface_dipole_eV": -1.04, "alignment": "between types I and II, as the two conduction edges are nearly level"}, "standard_errors": {"work_of_separation_J_per_m2": 0.01, "valence_offset_eV": 0.02, "conduction_offset_eV": 0.02, "interface_dipole_eV": 0.13, "shortest_distance_across_A": 0.02}, "definitions": {"valence_offset_eV": "The film's valence edge less the substrate's.", "conduction_offset_eV": "The film's conduction edge less the substrate's.", "work_of_separation_J_per_m2": "The energy to part the interface into two relaxed slabs, with the film still strained.", "shortest_distance_across_A": "The shortest distance between an atom of the substrate and one of the film.", "interface_dipole_eV": "How far joining raises the film's levels against the substrate's, from where a common vacuum level puts them.", "standard_errors": "Rough allowances for tied endings, a field in a slab, charge in r²SCAN's bands or a semimetal's gap on the k-mesh. They aren't statistical, and leave out the method's own error."}, "search": ["the learned potential PET-MAD, with D3's dispersion, relaxed 32 placings of 2 pairs of endings, and has a work of separation of 3.29 J/m² for this one", "ZrO₂ ends, before relaxing and in one cell of its face, in ZrO₂, ZrO₂ at 1.8 Å", "Y₂O₃ ends, before relaxing and in one cell of its face, in YO₃, Y₃O₂ at 0.4 Å, O at 0.6 Å, Y₃O₃ at 2.1 Å"], "other_endings": ["in the same DFT with Y₂O₃ ending in Y₃O₃, YO₃ at 0.4 Å, YO₃ at 1.9 Å, Y₃O₂ at 2.2 Å, which ranks 0.02 J/m² behind: valence offset −0.61 eV, conduction offset +0.07 eV, dipole −1.29 eV and work of separation 3.18 J/m², with a bare ionisation energy of 5.85 eV for Y₂O₃ and O–Zr nearest across (its joined cell's furthest atom, of O, moved 0.35 Å)", "another pair of endings ties with the first, in this ranking or in the potential's alone, so its values could have come first"], "bonding": "shortest distance across 2.10 Å (O–Zr, the film's atom first); contacts within 1.17 times their covalent radii and 0.7 Å of both atoms' shortest: O–Zr 8.2 per nm² at 2.10–2.31 Å, Y–O 11.0 per nm² at 2.17–2.38 Å", "structure": {"cell_A": [[7.185, 5.081, 0.0], [-7.185, 5.081, 0.0], [0.0, 0.0, 51.2]], "symbols": "Zr O O Zr O O Zr O O Zr O O Zr O O Zr O O Zr O O Zr O O Zr O O Zr O O Zr O O Zr O O Zr O O Zr O O Zr O O Zr O O Zr O O Zr O O Zr O O Zr O O Zr O O Zr O O Zr O O Zr O O Zr O O Zr O O Zr O O Zr O O Zr O O Zr O O Zr O O Zr O O Zr O O Zr O O Zr O O Zr O O Zr O O Zr O O Zr O O Zr O O Zr O O Zr O O Zr O O Zr O O Y O O O Y Y O O O Y O Y O O Y Y O O Y O Y O O O Y Y O O O Y O Y O O Y Y O O Y O Y O O O Y Y O O O Y O Y O O Y Y O O Y O Y O O O Y Y O O O Y O Y O O Y Y O O Y O Y O O O Y Y O O O Y O Y O O Y Y O O Y O", "substrate_atoms": 132, "positions_from_the_learned_potential_A": [[-3.59, 5.08, 7.08], [-1.8, 6.31, 6.81], [5.39, 3.86, 6.81], [-1.79, 7.62, 8.47], [3.59, 3.8, 8.65], [-3.59, 6.35, 8.65], [-3.59, 5.08, 10.52], [-1.8, 6.35, 10.44], [5.39, 3.82, 10.44], [-1.8, 7.62, 12.23], [3.59, 3.81, 12.23], [-3.59, 6.35, 12.23], [-3.59, 5.08, 14.03], [-1.8, 6.35, 14.03], [-1.8, 8.89, 14.03], [-1.8, 7.62, 15.82], [3.59, 3.81, 15.82], [-3.59, 6.35, 15.82], [-3.59, 5.08, 17.62], [-1.8, 6.35, 17.62], [5.39, 3.81, 17.62], [-1.8, 7.62, 19.42], [3.59, 3.81, 19.42], [-3.59, 6.35, 19.42], [-3.56, 5.04, 21.18], [-1.85, 6.21, 21.26], [-1.7, 8.72, 21.23], [-1.81, 7.67, 23.09], [3.66, 3.98, 22.92], [-3.54, 6.53, 23.29], [-3.61, 5.0, 24.85], [-1.58, 6.24, 25.01], [5.11, 3.74, 25.0], [0.0, 10.16, 7.08], [-5.39, 6.31, 6.81], [1.8, 3.86, 6.81], [1.8, 2.54, 8.47], [0.0, 3.8, 8.65], [0.0, 1.27, 8.65], [7.18, 5.08, 10.52], [1.8, 1.27, 10.44], [1.8, 3.82, 10.44], [1.8, 2.54, 12.23], [0.0, 3.81, 12.23], [0.0, 1.27, 12.23], [0.0, 0.0, 14.03], [1.8, 1.27, 14.03], [1.8, 3.81, 14.03], [1.8, 2.54, 15.82], [0.0, 3.81, 15.82], [0.0, 1.27, 15.82], [0.0, 0.0, 17.62], [1.8, 1.27, 17.62], [1.8, 3.81, 17.62], [1.8, 2.54, 19.42], [0.0, 3.81, 19.42], [0.0, 1.27, 19.42], [7.16, 5.08, 21.24], [-5.26, 6.2, 21.25], [1.77, 3.66, 21.2], [1.82, 2.49, 23.02], [0.1, 3.95, 23.04], [0.0, 1.55, 22.65], [-0.02, 9.94, 25.11], [1.54, 1.11, 24.72], [2.04, 3.72, 24.83], [0.0, 5.08, 7.08], [1.8, 6.31, 6.81], [-5.39, 3.86, 6.81], [1.8, 7.62, 8.47], [0.0, 8.88, 8.65], [0.0, 6.35, 8.65], [-0.0, 5.08, 10.52], [1.8, 6.35, 10.44], [-5.39, 3.82, 10.44], [1.8, 7.62, 12.23], [-0.0, 8.89, 12.23], [0.0, 6.35, 12.23], [0.0, 5.08, 14.03], [1.8, 6.35, 14.03], [1.8, 8.89, 14.03], [1.8, 7.62, 15.82], [0.0, 8.89, 15.82], [0.0, 6.35, 15.82], [0.0, 5.08, 17.62], [1.8, 6.35, 17.62], [-5.39, 3.81, 17.62], [1.8, 7.62, 19.42], [0.0, 8.89, 19.42], [0.0, 6.35, 19.42], [0.02, 5.08, 21.2], [1.84, 6.21, 21.22], [1.67, 8.73, 21.25], [1.75, 7.7, 23.07], [-0.1, 9.09, 23.2], [-0.0, 6.52, 22.95], [0.01, 5.03, 24.72], [1.65, 6.24, 25.0], [1.87, 8.8, 24.83], [3.59, 5.08, 7.08], [5.39, 6.31, 6.81], [-1.8, 3.86, 6.81], [-1.79, 2.54, 8.47], [-3.59, 3.8, 8.65], [3.59, 6.35, 8.65], [3.59, 5.08, 10.52], [-1.8, 1.27, 10.44], [-1.8, 3.82, 10.44], [-1.8, 2.54, 12.23], [-3.59, 3.81, 12.23], [3.59, 6.35, 12.23], [3.59, 5.08, 14.03], [-1.8, 1.27, 14.03], [-1.8, 3.81, 14.03], [-1.8, 2.54, 15.82], [-3.59, 3.81, 15.82], [3.59, 6.35, 15.82], [3.59, 5.08, 17.62], [5.39, 6.35, 17.62], [-1.8, 3.81, 17.62], [-1.8, 2.54, 19.42], [-3.59, 3.81, 19.42], [3.59, 6.35, 19.42], [3.56, 5.03, 21.15], [5.28, 6.19, 21.21], [-1.74, 3.68, 21.21], [-1.77, 2.52, 22.99], [-3.67, 3.99, 22.95], [3.53, 6.55, 23.18], [3.59, 5.18, 24.72], [5.57, 6.21, 24.7], [-1.87, 3.73, 24.66], [3.32, 4.89, 44.36], [-5.21, 4.06, 44.39], [-1.83, 3.31, 44.31], [1.57, 6.14, 44.35], [-0.01, 4.6, 44.14], [0.03, 9.84, 44.07], [-1.48, 6.12, 43.95], [1.93, 3.37, 44.02], [5.25, 3.96, 44.18], [-3.32, 4.93, 43.89], [-0.01, 1.17, 42.58], [1.97, 7.49, 42.68], [3.73, 5.96, 42.51], [-3.74, 6.49, 42.33], [-1.82, 7.55, 42.38], [-1.79, 2.46, 42.29], [0.14, 8.61, 42.26], [-0.14, 4.0, 42.03], [1.63, 2.53, 41.98], [-3.55, 3.76, 41.99], [6.98, 5.0, 40.59], [-1.59, 6.18, 40.51], [1.68, 6.68, 40.51], [5.08, 3.8, 40.47], [3.59, 5.4, 40.33], [-3.58, 5.29, 40.35], [2.1, 3.81, 40.2], [-1.68, 1.55, 40.19], [-5.59, 6.15, 40.17], [0.2, 5.04, 40.07], [-3.62, 3.78, 38.72], [-1.61, 7.62, 38.68], [0.15, 9.09, 38.63], [-0.15, 3.51, 38.47], [1.79, 7.56, 38.4], [1.79, 2.48, 38.4], [-3.45, 6.53, 38.34], [3.44, 6.02, 38.17], [-1.99, 2.42, 38.12], [0.02, 6.25, 38.08], [-3.79, 5.02, 36.74], [1.99, 3.87, 36.61], [-1.91, 8.47, 36.6], [1.48, 1.16, 36.58], [-0.01, 9.72, 36.46], [-0.01, 4.74, 36.46], [-1.5, 1.15, 36.34], [1.9, 8.47, 36.32], [-2.01, 3.87, 36.3], [3.78, 5.02, 36.18], [-0.04, 6.25, 34.84], [1.98, 2.42, 34.79], [-3.45, 6.02, 34.75], [3.44, 6.53, 34.58], [-1.8, 2.48, 34.51], [-1.8, 7.56, 34.51], [0.14, 3.51, 34.46], [-0.15, 9.09, 34.28], [1.6, 7.62, 34.24], [3.62, 3.78, 34.19], [-0.2, 5.01, 32.85], [5.59, 6.17, 32.73], [1.68, 1.57, 32.71], [-2.1, 3.8, 32.69], [-3.6, 5.4, 32.57], [3.59, 5.3, 32.57], [-5.09, 3.8, 32.45], [-1.69, 6.64, 32.43], [1.59, 6.17, 32.41], [-6.99, 5.02, 32.29], [3.56, 3.81, 30.94], [-1.6, 2.53, 30.89], [0.15, 4.02, 30.87], [-0.16, 8.59, 30.7], [1.8, 2.49, 30.65], [1.78, 7.56, 30.6], [3.73, 6.54, 30.54], [-3.75, 6.02, 30.42], [-2.0, 7.51, 30.37], [0.04, 1.18, 30.31], [3.4, 5.06, 28.91], [-5.22, 3.87, 28.83], [-1.84, 3.33, 28.79], [1.51, 6.26, 28.73], [0.02, 4.65, 28.71], [-0.02, 9.82, 28.7], [-1.51, 6.22, 28.61], [1.95, 3.37, 28.58], [5.16, 3.87, 28.55], [-3.37, 4.94, 28.47], [-0.04, 1.09, 26.98], [1.98, 7.53, 26.85], [3.72, 5.93, 26.77], [-3.74, 6.36, 26.73], [-1.87, 7.53, 26.8], [-1.77, 2.48, 26.55], [0.06, 8.59, 26.7], [-0.04, 4.06, 26.57], [1.63, 2.46, 26.55], [-3.52, 3.78, 26.6]], "relaxed_positions_A": [[-3.59, 5.08, 7.08], [-1.8, 6.31, 6.81], [5.39, 3.86, 6.81], [-1.79, 7.62, 8.47], [3.59, 3.8, 8.65], [-3.59, 6.35, 8.65], [-3.59, 5.08, 10.52], [-1.8, 6.35, 10.44], [5.39, 3.82, 10.44], [-1.8, 7.62, 12.23], [3.59, 3.81, 12.23], [-3.59, 6.35, 12.23], [-3.59, 5.08, 14.03], [-1.8, 6.35, 14.03], [-1.8, 8.89, 14.03], [-1.8, 7.62, 15.82], [3.59, 3.81, 15.82], [-3.59, 6.35, 15.82], [-3.59, 5.08, 17.62], [-1.8, 6.35, 17.62], [5.39, 3.81, 17.62], [-1.8, 7.62, 19.42], [3.59, 3.81, 19.42], [-3.59, 6.35, 19.42], [-3.56, 5.04, 21.19], [-1.84, 6.22, 21.26], [-1.71, 8.72, 21.24], [-1.81, 7.67, 23.1], [3.65, 3.98, 22.93], [-3.53, 6.52, 23.27], [-3.61, 5.01, 24.85], [-1.58, 6.24, 25.02], [5.12, 3.74, 25.01], [0.0, 10.16, 7.08], [-5.39, 6.31, 6.81], [1.8, 3.86, 6.81], [1.8, 2.54, 8.47], [0.0, 3.8, 8.65], [0.0, 1.27, 8.65], [7.18, 5.08, 10.52], [1.8, 1.27, 10.44], [1.8, 3.82, 10.44], [1.8, 2.54, 12.23], [0.0, 3.81, 12.23], [0.0, 1.27, 12.23], [0.0, 0.0, 14.03], [1.8, 1.27, 14.03], [1.8, 3.81, 14.03], [1.8, 2.54, 15.82], [0.0, 3.81, 15.82], [0.0, 1.27, 15.82], [0.0, 0.0, 17.62], [1.8, 1.27, 17.62], [1.8, 3.81, 17.62], [1.8, 2.54, 19.42], [0.0, 3.81, 19.42], [0.0, 1.27, 19.42], [7.16, 5.08, 21.25], [-5.27, 6.2, 21.25], [1.77, 3.66, 21.2], [1.83, 2.49, 23.02], [0.11, 3.95, 23.04], [0.01, 1.54, 22.67], [-0.02, 9.94, 25.11], [1.54, 1.12, 24.72], [2.04, 3.72, 24.84], [0.0, 5.08, 7.08], [1.8, 6.31, 6.81], [-5.39, 3.86, 6.81], [1.8, 7.62, 8.47], [0.0, 8.88, 8.65], [0.0, 6.35, 8.65], [-0.0, 5.08, 10.52], [1.8, 6.35, 10.44], [-5.39, 3.82, 10.44], [1.8, 7.62, 12.23], [0.0, 8.89, 12.23], [0.0, 6.35, 12.23], [0.0, 5.08, 14.03], [1.8, 6.35, 14.03], [1.8, 8.89, 14.03], [1.8, 7.62, 15.82], [0.0, 8.89, 15.82], [0.0, 6.35, 15.82], [0.0, 5.08, 17.62], [1.8, 6.35, 17.62], [-5.39, 3.81, 17.62], [1.8, 7.62, 19.42], [0.0, 8.89, 19.42], [0.0, 6.35, 19.42], [0.02, 5.09, 21.2], [1.83, 6.21, 21.22], [1.67, 8.74, 21.25], [1.75, 7.7, 23.08], [-0.09, 9.08, 23.2], [-0.01, 6.51, 22.95], [0.02, 5.02, 24.72], [1.65, 6.25, 24.99], [1.86, 8.8, 24.86], [3.59, 5.08, 7.08], [5.39, 6.31, 6.81], [-1.8, 3.86, 6.81], [-1.79, 2.54, 8.47], [-3.59, 3.8, 8.65], [3.59, 6.35, 8.65], [3.59, 5.08, 10.52], [-1.8, 1.27, 10.44], [-1.8, 3.82, 10.44], [-1.8, 2.54, 12.23], [-3.59, 3.81, 12.23], [3.59, 6.35, 12.23], [3.59, 5.08, 14.03], [-1.8, 1.27, 14.03], [-1.8, 3.81, 14.03], [-1.8, 2.54, 15.82], [-3.59, 3.81, 15.82], [3.59, 6.35, 15.82], [3.59, 5.08, 17.62], [5.39, 6.35, 17.62], [-1.8, 3.81, 17.62], [-1.8, 2.54, 19.42], [-3.59, 3.81, 19.42], [3.59, 6.35, 19.42], [3.56, 5.03, 21.15], [5.28, 6.19, 21.2], [-1.74, 3.68, 21.22], [-1.77, 2.51, 22.99], [-3.67, 3.99, 22.96], [3.53, 6.55, 23.16], [3.6, 5.18, 24.72], [5.57, 6.22, 24.7], [-1.86, 3.74, 24.66], [3.32, 4.89, 44.36], [-5.21, 4.06, 44.39], [-1.83, 3.31, 44.32], [1.57, 6.14, 44.35], [-0.01, 4.6, 44.15], [0.03, 9.84, 44.08], [-1.48, 6.12, 43.95], [1.93, 3.37, 44.02], [5.25, 3.96, 44.19], [-3.32, 4.93, 43.89], [-0.01, 1.17, 42.58], [1.97, 7.49, 42.69], [3.73, 5.96, 42.52], [-3.74, 6.49, 42.34], [-1.82, 7.55, 42.39], [-1.79, 2.46, 42.29], [0.14, 8.61, 42.27], [-0.14, 4.0, 42.03], [1.63, 2.53, 41.98], [-3.55, 3.76, 42.0], [6.98, 5.0, 40.6], [-1.59, 6.18, 40.52], [1.68, 6.68, 40.52], [5.08, 3.8, 40.48], [3.59, 5.4, 40.34], [-3.58, 5.29, 40.35], [2.1, 3.81, 40.21], [-1.68, 1.55, 40.19], [-5.59, 6.15, 40.17], [0.2, 5.04, 40.07], [-3.63, 3.78, 38.73], [-1.61, 7.62, 38.68], [0.14, 9.09, 38.64], [-0.15, 3.51, 38.47], [1.79, 7.56, 38.41], [1.79, 2.48, 38.41], [-3.45, 6.53, 38.34], [3.44, 6.02, 38.17], [-1.99, 2.42, 38.13], [0.02, 6.25, 38.08], [-3.8, 5.02, 36.74], [1.99, 3.87, 36.62], [-1.92, 8.47, 36.6], [1.48, 1.16, 36.59], [-0.01, 9.72, 36.46], [-0.01, 4.74, 36.46], [-1.5, 1.15, 36.34], [1.9, 8.47, 36.32], [-2.01, 3.87, 36.31], [3.78, 5.02, 36.18], [-0.04, 6.25, 34.84], [1.98, 2.42, 34.8], [-3.45, 6.02, 34.76], [3.44, 6.53, 34.58], [-1.8, 2.48, 34.52], [-1.8, 7.56, 34.52], [0.14, 3.51, 34.46], [-0.15, 9.09, 34.28], [1.6, 7.61, 34.24], [3.62, 3.78, 34.2], [-0.2, 5.01, 32.86], [5.59, 6.17, 32.73], [1.68, 1.57, 32.72], [-2.1, 3.8, 32.7], [-3.6, 5.4, 32.58], [3.59, 5.3, 32.58], [-5.09, 3.8, 32.46], [-1.69, 6.64, 32.44], [1.59, 6.17, 32.42], [-6.99, 5.02, 32.3], [3.55, 3.81, 30.95], [-1.6, 2.53, 30.9], [0.16, 4.02, 30.88], [-0.16, 8.59, 30.7], [1.8, 2.48, 30.66], [1.78, 7.55, 30.61], [3.73, 6.54, 30.55], [-3.75, 6.02, 30.43], [-2.01, 7.51, 30.38], [0.04, 1.17, 30.31], [3.39, 5.06, 28.92], [-5.22, 3.87, 28.83], [-1.84, 3.32, 28.8], [1.51, 6.26, 28.74], [0.02, 4.65, 28.72], [-0.02, 9.81, 28.7], [-1.51, 6.22, 28.61], [1.95, 3.37, 28.58], [5.16, 3.87, 28.56], [-3.37, 4.94, 28.48], [-0.03, 1.08, 26.97], [1.98, 7.53, 26.86], [3.72, 5.93, 26.78], [-3.74, 6.36, 26.73], [-1.87, 7.53, 26.81], [-1.77, 2.48, 26.56], [0.05, 8.58, 26.71], [-0.04, 4.06, 26.58], [1.63, 2.46, 26.56], [-3.51, 3.78, 26.61]], "largest_force_eV_per_A": 0.046}, "notes_on_the_results": {"warnings": ["In the slab of Y₂O₃, the elements' potentials have shifted from the bulk's by amounts that differ by 0.34 eV, and their mean places its edges."]}, "run_times": ["structure search with the learned potential PET-MAD and D3 (232 atoms): 509 s on 16 vCPUs (Intel Xeon).", "r²SCAN+rVV10 potentials and edges of a bulk crystal in our DFT code, 2 runs (3 to 40 atoms): 3 to 9 s each on 16 vCPUs (AMD EPYC).", "HSE06 band edges of a bulk crystal in our DFT code (3 atoms): 7 s on 16 vCPUs (Intel Xeon).", "HSE06 band edges of a bulk crystal in our DFT code (40 atoms): 12 s on 60 vCPUs (AMD EPYC).", "r²SCAN+rVV10 relaxation of a slab in our DFT code, 5 runs (100 to 232 atoms): 69 to 244 s each on 16 vCPUs (AMD EPYC, Intel Xeon).", "r²SCAN+rVV10 single point of a slab in our DFT code, 2 runs (232 atoms): 242 to 265 s each on 60 vCPUs (Intel Xeon).", "r²SCAN+rVV10 single point of a slab in our DFT code, 3 runs (100 to 132 atoms): 78 to 131 s each on 16 vCPUs (AMD EPYC, Intel Xeon)."]}